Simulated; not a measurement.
{"material": "Pm-3m CoGa(110) on R-3m KPrS₂(10-14)", "family": "metals on semiconductors and insulators", "design": {"substrate": "KPrS2", "film": "CoGa", "fit": 1}, "method": "One abrupt interface between two stoichiometric slabs in vacuum, at 0 K, with the film strained to the substrate. Indices are on the axes of each space group's standard setting. Each crystal was relaxed beforehand in r²SCAN+rVV10 in VASP. The learned potential PET-MAD ranked its faces and endings, and with D3 chose the arrangement, and but for magnetic metals and some other magnets set the film's thinning and inner displacements and each slab's far face, which DFT holds as they are. r²SCAN+rVV10 in our DFT code (PAW, 480 eV, dipole correction) relaxed up to 6 Å on each side of the interface, and the same atoms of each slab alone, for up to three pairs of endings. The values are those of the pair with the highest work of separation less the cost of its two cuts, which is the potential's less what the bare slabs gain in DFT. Band edges are those of the unstrained bulk crystals in HSE06, plus any spin–orbit shift from r²SCAN in VASP, lined up by the atoms' potentials in each slab's middle, and followed to the interface along any field there.", "check_against_measurements": {"summary": "The barriers were compared with published measurements on 249 pairs, whatever face was measured and with a pair's two barriers related by its measured gap, and were 0.45 eV off for electrons and 0.53 for holes (root mean square), with the largest misses on wide gaps. Their differences between two substrates under one metal beat predicting none, though for electrons only narrowly without the gaps of over 5 eV, but those between two metals on one substrate didn't: they were 0.44 eV off against 0.38, though 70% of those measured at 0.2 eV or more had the right sign. The works were compared with those of 62 pairs, mostly from liquid drops on ceramics or glass and then raised by 28% (the median by which the solid metals' calculated surface energies exceed their liquids' measured surface tensions), and were 0.76 J/m² too high on average, most of all on nitrides, SiC and diamond, and their differences were worse than predicting none (1.04 against 0.54 J/m²). The dipole is unchecked. Where two metals' barriers were calculated to differ by 0.65 eV or more, the measured difference was typically a third of that, so a ranking of metals is the calculation's, and may not hold in real contacts. The 25 electron barriers that were calculated at 0.6 eV or less, with 1.5 eV or more for holes, were 0.5 eV too low on average. About a fifth of the library was added after this comparison: most of its magnets, ordered alloys and semimetals, every crystal of over 24 atoms, and those with Pr, Nd or a noble gas. Eleven electron barriers with those metals, seven of them Cr's, were then 0.77 eV off, or 0.43 without Cr on BN, which was 2.2 eV too low. Three more were stopped unfinished.", "properties": {"electron barrier": {"bar": "missed, with an error in a change of substrate of 0.63 eV, against a bar of 0.40 and 1.31 for predicting no change", "least_change_taken_as_resolved": "0.65 eV"}, "hole barrier": {"bar": "missed, with an error in a change of substrate of 0.80 eV, against a bar of 0.40 and 1.71 for predicting no change", "least_change_taken_as_resolved": "0.8 eV"}}, "failed": {"a barrier's change between two metals on one substrate": "an error of 0.44 eV, against a bar of 0.40 and 0.38 for predicting no change", "work of separation": "an error in a change of 1.04 J/m², against a bar of 0.45 and 0.54 for predicting no change"}}, "known_limit": "Against measurements of liquid metals on crystals with a gap, this method's works of separation did worse than predicting no change. They are those of ideal, clean faces, and can be many times the measured ones, above all on diamond, SiC and nitrides.", "warnings": ["CoGa is taken to have no magnetic order, and so has no spin here, whether or not r²SCAN would give it a moment.", "The 4f electrons of Pr are held in the core, as for a trivalent atom, by pslibrary's PAW files with an added f projector that was set by agreement with VASP.", "In real KPrS₂, 4f levels can lie inside this gap, which may then be narrower, and neither code has them.", "Nothing tests how far the two crystals would react in time, or whether this interface could be grown. Other faces, endings or oxygen contents can give very different values."], "substrate": {"formula": "KPrS2", "space_group": "R-3m", "lattice_lengths_A": [4.207, 4.207, 21.896], "face": "(10-14)", "cells_in_the_ending": 1, "outer_planes_before_relaxing": "KPrS, S at 0.3 Å", "on_the_relaxed_bare_face": "each element's outermost atom lies at a depth of 0.0 Å for S, 0.0 Å for K and 0.3 Å for Pr", "hse06_gap_eV": 3.08, "r2scan_rvv10_gap_without_spin_orbit_coupling_eV": 2.54, "spin_orbit_coupling_included": true, "bare_ionisation_energy_eV": 5.4, "bare_electron_affinity_eV": 2.32}, "film": {"formula": "CoGa", "space_group": "Pm-3m", "lattice_lengths_A": [2.836, 2.836, 2.836], "face": "(110)", "cells_in_the_ending": 1, "outer_planes_before_relaxing": "CoGa, CoGa at 2.0 Å", "on_the_relaxed_bare_face": "each element's outermost atom lies at a depth of 0.0 Å for Ga and 0.2 Å for Co", "note": "The lattice lengths are the unstrained crystal's, and the bare levels the strained film's.", "bare_work_function_eV": 5.0}, "fit": "3 cells of CoGa(110) on 1 of KPrS₂(10-14), with [1-10] along [1-210], in 36.9 Å² and 60 atoms; the film is strained by +4.9% and +3.1% in the plane and −2.6% along its normal", "values": {"electron_barrier_eV": 0.64, "hole_barrier_eV": 2.43, "work_of_separation_J_per_m2": 0.9, "shortest_distance_across_A": 2.33, "interface_dipole_eV": 2.04}, "standard_errors": {}, "definitions": {"electron_barrier_eV": "The substrate's conduction edge less the Fermi level.", "hole_barrier_eV": "The Fermi level less the substrate's valence edge.", "work_of_separation_J_per_m2": "The energy to part the interface into two relaxed slabs, with the film still strained.", "shortest_distance_across_A": "The shortest distance between an atom of the substrate and one of the film.", "interface_dipole_eV": "How far joining raises the film's levels against the substrate's, from where a common vacuum level puts them."}, "search": ["the learned potential PET-MAD, with D3's dispersion, relaxed 32 placings, and has a work of separation of 0.92 J/m² for this one", "KPrS₂ ends, before relaxing and in one cell of its face, in KPrS, S at 0.3 Å", "CoGa ends, before relaxing and in one cell of its face, in CoGa, CoGa at 2.0 Å", "the potential has no spin, and was given La in place of Pr"], "other_endings": [], "bonding": "shortest distance across 2.33 Å (Co–S, the film's atom first); contacts within 1.17 times their covalent radii and 0.7 Å of both atoms' shortest: Co–S 5.4 per nm² at 2.33–2.41 Å, Ga–Pr 2.7 per nm² at 2.85 Å, Ga–K 5.4 per nm² at 3.16–3.26 Å, Co–K 5.4 per nm² at 3.64–3.66 Å", "structure": {"cell_A": [[4.207, 0.0, 0.0], [0.0, 8.768, 0.0], [0.0, 0.0, 40.96]], "symbols": "S K Pr S S K Pr S S K Pr S S K Pr S S K Pr S S K Pr S Co Ga Co Ga Co Ga Co Ga Co Ga Co Ga Co Ga Co Ga Co Ga Co Ga Co Ga Co Ga Co Ga Co Ga Co Ga Co Ga Co Ga Co Ga", "substrate_atoms": 24, "positions_from_the_learned_potential_A": [[0.0, 1.02, 6.54], [2.11, 7.36, 6.61], [2.1, 2.86, 6.79], [4.21, 4.88, 6.84], [2.1, 3.03, 9.6], [4.21, 0.63, 9.71], [4.21, 5.05, 9.7], [2.1, 7.01, 9.86], [4.21, 5.13, 12.63], [2.1, 2.71, 12.78], [2.1, 7.09, 12.78], [0.0, 0.29, 12.93], [2.1, 7.15, 15.66], [4.21, 4.73, 15.81], [4.21, 0.35, 15.81], [2.1, 2.31, 15.97], [0.0, 0.45, 18.71], [2.1, 6.8, 18.84], [2.11, 2.41, 18.9], [4.21, 4.38, 18.96], [2.11, 2.53, 21.92], [0.01, 0.08, 21.71], [0.01, 4.54, 21.84], [2.11, 6.45, 22.12], [0.03, 2.89, 34.2], [2.13, 4.35, 34.42], [2.13, 2.89, 32.31], [0.03, 4.35, 32.35], [0.03, 2.89, 30.39], [2.13, 4.35, 30.4], [2.14, 2.91, 28.44], [0.03, 4.35, 28.46], [0.03, 2.87, 26.55], [2.13, 4.35, 26.39], [2.09, 2.81, 24.32], [0.03, 4.34, 24.69], [0.03, 5.81, 34.2], [2.13, 7.28, 34.42], [2.13, 5.81, 32.31], [0.03, 7.28, 32.35], [0.03, 5.82, 30.39], [2.13, 7.28, 30.4], [2.13, 5.79, 28.44], [0.03, 7.28, 28.48], [0.02, 5.82, 26.55], [2.13, 7.25, 26.5], [2.18, 5.93, 24.4], [0.05, 7.31, 24.59], [0.03, 8.74, 34.2], [2.13, 1.43, 34.42], [2.13, 8.74, 32.31], [0.03, 1.43, 32.35], [0.03, 8.74, 30.39], [2.13, 1.43, 30.4], [2.13, 8.74, 28.45], [0.03, 1.43, 28.48], [0.03, 8.74, 26.59], [2.13, 1.47, 26.48], [2.13, 8.74, 24.69], [0.01, 1.4, 24.57]], "relaxed_positions_A": [[0.0, 1.02, 6.54], [2.11, 7.36, 6.61], [2.1, 2.86, 6.79], [4.21, 4.88, 6.84], [2.1, 3.03, 9.6], [4.21, 0.63, 9.71], [4.21, 5.05, 9.7], [2.1, 7.01, 9.86], [4.21, 5.13, 12.63], [2.1, 2.71, 12.78], [2.1, 7.09, 12.78], [0.0, 0.29, 12.93], [2.1, 7.15, 15.66], [4.21, 4.73, 15.81], [4.21, 0.35, 15.81], [2.1, 2.31, 15.97], [0.0, 0.44, 18.67], [2.11, 6.77, 18.85], [2.11, 2.4, 18.89], [4.21, 4.36, 18.95], [2.11, 2.49, 21.85], [0.01, 0.03, 21.66], [0.01, 4.49, 21.8], [2.11, 6.4, 22.07], [0.02, 2.87, 34.18], [2.13, 4.33, 34.4], [2.13, 2.87, 32.3], [0.03, 4.34, 32.33], [0.03, 2.87, 30.38], [2.13, 4.34, 30.39], [2.13, 2.9, 28.4], [0.03, 4.33, 28.44], [0.03, 2.85, 26.51], [2.13, 4.33, 26.36], [2.1, 2.81, 24.24], [0.02, 4.32, 24.65], [0.02, 5.8, 34.18], [2.13, 7.26, 34.4], [2.13, 5.8, 32.3], [0.03, 7.26, 32.33], [0.03, 5.8, 30.38], [2.13, 7.26, 30.39], [2.13, 5.77, 28.41], [0.03, 7.26, 28.46], [0.02, 5.81, 26.52], [2.13, 7.23, 26.47], [2.16, 5.89, 24.34], [0.03, 7.29, 24.56], [0.02, 8.72, 34.18], [2.13, 1.41, 34.4], [2.13, 8.72, 32.3], [0.03, 1.41, 32.33], [0.03, 8.72, 30.38], [2.13, 1.41, 30.39], [2.13, 8.72, 28.42], [0.03, 1.42, 28.46], [0.03, 8.72, 26.57], [2.13, 1.45, 26.44], [2.13, 8.72, 24.65], [0.02, 1.37, 24.53]], "largest_force_eV_per_A": 0.021}, "run_times": ["structure search with the learned potential PET-MAD and D3 (60 atoms): 90 s on 16 vCPUs (AMD EPYC).", "r²SCAN+rVV10 potentials and edges of a bulk crystal in our DFT code (4 atoms): 5 s on 16 vCPUs (AMD EPYC).", "HSE06 band edges of a bulk crystal in our DFT code (4 atoms): 12 s on 16 vCPUs (AMD EPYC).", "r²SCAN+rVV10 relaxation of a slab in our DFT code, 3 runs (24 to 60 atoms): 30 to 198 s each on 16 vCPUs (Intel Xeon).", "r²SCAN+rVV10 single point of a slab in our DFT code, 3 runs (24 to 60 atoms): 49 to 165 s each on 16 vCPUs (Intel Xeon)."]}